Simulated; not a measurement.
{"series": "A film of wurtzite AlN (0001), 8 cation planes thick, at the polar bulk's lattice, between W(110) electrodes, polarised upwards, with one N moved from the film's outermost layer into the electrode", "what_changes": "the defect's depth, from the bottom", "about": "These values are gathered from the members' own records, and the series may have further members that aren't given here. A pair of members is compared in the methods that have both. The methods disagree on it if two put it in opposite orders, each by more than any stated margin, and it's otherwise too close to tell if one is within that margin. Signs are counted likewise. A percentage is null where the mean size is within the margin. Agreement between methods doesn't show that they're right.", "quantities": [{"quantity": "the energy to make the defect, in eV", "methods_and_checks": ["Each is a shorted, periodic stack at 0 K, relaxed in r²SCAN+rVV10 in VASP from one domain, with interfaces that the learned potential PET-MAD proposed. The other methods are single points on that structure. The electrodes are strained onto the film, by amounts and in cells that can differ between members. An alloy is one ordered arrangement. A stack with an electrode of pure Fe, Co or Ni has collinear spin, and any other has no spin, even if it's magnetic. A defect can trade electrons with the electrodes, and a charged one is then a sheet of charge, which can cost more than a dilute one would. These energies have no measured values to be checked against. Faces of nearly the same energy can have very different barriers, and the search can miss a lower one. Between HfO₂, Hf₀.₅Zr₀.₅O₂ and ZrO₂ on one electrode, beyond the usual shift between those films, 30% of the barriers differed by over 0.25 eV (14% of their mean), and the worst by 2.5 eV, which can reverse the change on switching. So such a difference may come from the face that was found, and not from the film or electrode."], "members": [{"member": "at the bottom face", "note": "There is one in 42 Å², and the emptied site is -0.5 Å above the bottom cation plane and the atom is -3.5 Å above the bottom cation plane. It has doubts on a distorted electrode.", "r²SCAN+rVV10": 3.74, "PBEsol": 3.05, "LDA": 2.99, "RPBE": 3.57}, {"member": "at the top face", "note": "There is one in 42 Å², and the emptied site is 16.9 Å above the bottom cation plane and the atom is 21.0 Å above the bottom cation plane.", "r²SCAN+rVV10": 3.47, "PBEsol": 2.85, "LDA": 2.8, "RPBE": 3.18}], "agreement": {"margin": 0.05, "all methods": {"on_each_member's_sign": {"agree": 2, "disagree": 0}, "on_each_pair's_order": {"agree": 1, "disagree": 0}}, "PBEsol against r²SCAN+rVV10": {"on_each_member's_sign": {"agree": 2, "disagree": 0}, "on_each_pair's_order": {"agree": 1, "disagree": 0}, "mean_difference": -0.655, "mean_absolute_difference_as_percent_of_the_mean_size": 18.2, "mean_absolute_difference_in_changes_between_members_as_percent_of_their_mean_size": 25.9}, "LDA against r²SCAN+rVV10": {"on_each_member's_sign": {"agree": 2, "disagree": 0}, "on_each_pair's_order": {"agree": 1, "disagree": 0}, "mean_difference": -0.71, "mean_absolute_difference_as_percent_of_the_mean_size": 19.7, "mean_absolute_difference_in_changes_between_members_as_percent_of_their_mean_size": 29.6}, "RPBE against r²SCAN+rVV10": {"on_each_member's_sign": {"agree": 2, "disagree": 0}, "on_each_pair's_order": {"agree": 1, "disagree": 0}, "mean_difference": -0.23, "mean_absolute_difference_as_percent_of_the_mean_size": 6.4, "mean_absolute_difference_in_changes_between_members_as_percent_of_their_mean_size": 44.4}}}]}